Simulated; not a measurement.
{"formula": "La3Ge5", "space_group": "P-62c", "property": "Bader charges", "method": {"name": "r²SCAN, with Bader's analysis of the density", "program": "our DFT code", "known_error": "In our tests on over 100 crystals, our DFT code's and VASP's mean charges of an element differed by 0.01 e in the median, and by about 0.3 e at most, in perchlorates, where our DFT code's match a calculation with all the electrons."}, "notes": ["Sites are numbered by element in the order of the structure's list, and are given only where an element's atoms differ by 0.05 e or more.", "A Bader charge is not an oxidation state: in a salt it's usually smaller, and in an alloy it also counts how the atoms share the space.", "Our own script averages the atoms' charges, and gives any maximum of the density on a bond between two like atoms of a non-metal or metalloid to those atoms.", "Electrons between the atoms, as in an electride, count as an atom's unless the density has a maximum there."], "values": {"mean_charges_e": {"La": 1.42, "Ge": -0.85}, "charges_of_unlike_sites_e": {"Ge1": -0.86, "Ge2": -0.96, "Ge3": -0.82}, "mean_basin_volumes_Å3": {"La": 23.7, "Ge": 25.5}}, "structure": {"cell": {"a": 7.203, "c": 8.855}, "sites": [["La", "6g", 0.3332, 0, 0], ["Ge", "2b", 0, 0, 0.25], ["Ge", "2c", "1/3", "2/3", 0.25], ["Ge", "6h", 0.3693, 0.3288, 0.25]], "relaxed_in": "r²SCAN", "starting_structure": "a guess, made by putting other elements into another crystal's structure, and relaxing or resizing it with learned potentials"}, "ground_state": {"method": "r²SCAN", "program": "our DFT code", "energy_above_hull_meV_per_atom": 0, "magnetic_order": "none"}, "run_times": {"this_property": ["Our DFT code, r²SCAN single point with Bader charges (16 atoms, 294 k-points): 85 s on 4 vCPUs (Intel Xeon)."]}}